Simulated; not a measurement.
{"title": "A radical breaks one of a surface atom's bonds (the etchant: F; the surface: 4H-SiC(0001), with one F on each top Si atom; the site: 1; the bond: to *C (a back bond); the atom's end groups: F₂; the atom's bonds to the solid: 2; the atom that the radical attacks: the reacting one; the earlier steps: 1 × F₂)", "sort": "a radical breaks one of a surface atom's bonds", "series": [{"series": "A radical breaks one of a surface atom's bonds (the surface: 4H-SiC(0001), with one F on each top Si atom; the site: 1; the bond: to *C (a back bond); the atom's end groups: F₂; the atom's bonds to the solid: 2; the atom that the radical attacks: the reacting one; the earlier steps: 1 × F₂)", "what_changes": "the etchant", "here": "F"}, {"series": "A radical breaks one of a surface atom's bonds (the etchant: F; the atom's end groups: F₂; the atom's bonds to the solid: 2; the atom that the radical attacks: the reacting one; the earlier steps: 1 × F₂; the kind of bond: one to the solid)", "what_changes": "the surface and its site, and where an atom has unlike bonds the one that breaks", "here": "4H-SiC(0001), with one F on each top Si atom; site 1; (*C)₂SiF₂; bond to *C (a back bond)"}, {"series": "A radical breaks one of a surface atom's bonds (the etchant: F; the surface: 4H-SiC(0001), with one F on each top Si atom; the site: 1; the atom's end groups at first: F; the atom that the radical attacks: the reacting one; the kind of bond: one to the solid; the earlier steps' gas: F₂)", "what_changes": "the number of earlier steps on that atom", "here": "1, (*C)₂SiF₂, bond to *C (a back bond)"}], "method": "The structures were to be converged with r²SCAN+rVV10 on a slab, in VASP 6.6.1, after any search for them with a learned potential.", "no_result": "The step wasn't searched, since the product of the earlier step (*C)₃SiF + F₂(g) → (*C)₂SiF₂ + *CF rearranged as it relaxed. ", "run_times": ["r²SCAN+rVV10 relaxation in VASP, with the learned potential PET-MAD choosing the steps, 2 runs (120 atoms): 373 to 444 s each on 16 vCPUs (AMD EPYC).", "r²SCAN+rVV10 single point in VASP, after a rough start in RPBE, 4 runs (120 to 122 atoms): 179 to 358 s each on 32 vCPUs (AMD EPYC).", "search for the lowest product with the learned potential PET-MAD and D3(BJ), 2 runs (122 atoms): 381 to 435 s each on 16 vCPUs (AMD EPYC).", "r²SCAN+rVV10 relaxation of a molecule in VASP, with the learned potential PET-MAD choosing the steps (2 atoms): 123 s on 8 vCPUs (AMD EPYC).", "r²SCAN+rVV10 single point of a molecule in VASP, after a rough start in RPBE (2 atoms): 95 s on 8 vCPUs (AMD EPYC).", "r²SCAN+rVV10 relaxation in VASP, with the learned potential PET-MAD choosing the steps, 2 runs (122 atoms): 221 to 308 s each on 32 vCPUs (AMD EPYC, Intel Xeon)."]}